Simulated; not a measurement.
{"material": "I4₁/a CaWO₄(001) on Fm-3m Cs₂TeCl₆(100)", "family": "junctions of semiconductors and insulators", "design": {"substrate": "Cs2TeCl6", "film": "CaWO4", "fit": 1}, "method": "One abrupt interface between two stoichiometric slabs in vacuum, at 0 K, with the film strained to the substrate. Indices are on the axes of each space group's standard setting. Each crystal was relaxed beforehand in r²SCAN+rVV10 in VASP. The learned potential PET-MAD ranked its faces and endings, and with D3 chose the arrangement, and but for magnetic metals and some other magnets set the film's thinning and inner displacements and each slab's far face, which DFT holds as they are. r²SCAN+rVV10 in our DFT code (PAW, 480 eV, dipole correction) relaxed up to 6 Å on each side of the interface, and the same atoms of each slab alone, for up to three pairs of endings. The values are those of the pair with the highest work of separation less the cost of its two cuts, which is the potential's less what the bare slabs gain in DFT. Band edges are those of the unstrained bulk crystals in HSE06, plus any spin–orbit shift from r²SCAN in VASP, lined up by the atoms' potentials in each slab's middle, and followed to the interface along any field there.", "check_against_measurements": {"summary": "The valence offsets were compared with published measurements on 103 pairs, whatever face was measured, and the conduction offsets on 40, many of them derived from measured gaps. They were 0.91 and 0.93 eV off (root mean square). Half of the valence offsets were within 0.38 eV, but 19 missed by over 1 eV, and the worst by 3.9 eV. Sorted afterwards, those with a face that is said to be made neutral by a partly filled plane, or with a warning of a field, did no better than predicting no change, and those with a gap of over 6 eV were about 1.2 eV off. The work and the dipole are unchecked. About a fifth of the library was added after this comparison: most of its magnets, ordered alloys and semimetals, every crystal of over 24 atoms, and those with Pr, Nd or a noble gas.", "properties": {"valence offset": {"bar": "missed, with a mean error in a change of 0.92 eV, against a bar of 0.35 and 1.76 for predicting no change", "least_change_taken_as_resolved": "0.95 eV"}, "conduction offset": {"bar": "missed, with a mean error in a change of 0.70 eV, against a bar of 0.35 and 1.42 for predicting no change", "least_change_taken_as_resolved": "0.95 eV"}}}, "known_limit": "Our DFT code often warns that a k-mesh, which is shifted off Γ, lacks the crystal's symmetry. For 107 bulk crystals with that warning, the HSE06 gaps were within 0.1 eV of VASP's. Its effect on the slabs is untested.", "warnings": ["Nothing tests how far the two crystals would react in time, or whether this interface could be grown. Other faces, endings or oxygen contents can give very different values."], "caution": "Some of these results are doubtful; see the notes after them.", "substrate": {"formula": "Cs2TeCl6", "space_group": "Fm-3m", "lattice_lengths_A": [10.383, 10.383, 10.383], "face": "(100)", "cells_in_the_ending": 1, "outer_planes_before_relaxing": "CsCl, TeCl₄ at 2.6 Å (the cut goes through a plane of Cs₂Cl₂, and leaves it partly filled, with CsCl)", "on_the_relaxed_bare_face": "each element's outermost atom lies at a depth of 0.0 Å for Cl, 0.4 Å for Cs and 2.6 Å for Te", "hse06_gap_eV": 3.19, "r2scan_rvv10_gap_without_spin_orbit_coupling_eV": 2.78, "spin_orbit_coupling_included": true, "bare_ionisation_energy_eV": 5.62, "bare_electron_affinity_eV": 2.43}, "film": {"formula": "CaWO4", "space_group": "I4_1/a", "lattice_lengths_A": [5.222, 5.222, 11.258], "face": "(001)", "cells_in_the_ending": 1, "outer_planes_before_relaxing": "O₂, CaW at 1.0 Å, O₂ at 2.0 Å, O₂ at 2.8 Å", "on_the_relaxed_bare_face": "each element's outermost atom lies at a depth of 0.0 Å for O, 1.0 Å for Ca and 1.0 Å for W", "note": "The lattice lengths are the unstrained crystal's, and the bare levels the strained film's.", "hse06_gap_eV": 5.58, "r2scan_rvv10_gap_without_spin_orbit_coupling_eV": 4.54, "spin_orbit_coupling_included": true, "bare_ionisation_energy_eV": 8.63, "bare_electron_affinity_eV": 3.05}, "fit": "2 cells of CaWO₄(001) on 1 of Cs₂TeCl₆(100), with [1-10] along [011], in 53.9 Å² and 120 atoms; the film is strained by −0.6% and −0.6% in the plane and +0.5% along its normal", "values": {"valence_offset_eV": -1.95, "conduction_offset_eV": 0.44, "work_of_separation_J_per_m2": 0.23, "shortest_distance_across_A": 3.02, "interface_dipole_eV": 1.06, "alignment": "straddling (type I), with the lower conduction edge in Cs₂TeCl₆ and the higher valence edge in Cs₂TeCl₆"}, "standard_errors": {}, "definitions": {"valence_offset_eV": "The film's valence edge less the substrate's.", "conduction_offset_eV": "The film's conduction edge less the substrate's.", "work_of_separation_J_per_m2": "The energy to part the interface into two relaxed slabs, with the film still strained.", "shortest_distance_across_A": "The shortest distance between an atom of the substrate and one of the film.", "interface_dipole_eV": "How far joining raises the film's levels against the substrate's, from where a common vacuum level puts them."}, "search": ["the learned potential PET-MAD, with D3's dispersion, relaxed 32 placings, and has a work of separation of 0.23 J/m² for this one", "Cs₂TeCl₆ ends, before relaxing and in one cell of its face, in CsCl, TeCl₄ at 2.6 Å (the cut goes through a plane of Cs₂Cl₂, and leaves it partly filled, with CsCl)", "CaWO₄ ends, before relaxing and in one cell of its face, in O₂, CaW at 1.0 Å, O₂ at 2.0 Å, O₂ at 2.8 Å"], "other_endings": [], "bonding": "shortest distance across 3.02 Å (O–Cs, the film's atom first); contacts within 1.17 times their covalent radii and 0.7 Å of both atoms' shortest: O–Cs 3.7 per nm² at 3.02–3.22 Å, Ca–Cl 1.9 per nm² at 3.02 Å", "structure": {"cell_A": [[7.342, 0.0, 0.0], [0.0, 7.342, 0.0], [0.0, 0.0, 56.0]], "symbols": "Cs Cl Te Cl Cl Cl Cl Cl Cs Cs Cl Te Cl Cl Cl Cl Cl Cs Cs Cl Te Cl Cl Cl Cl Cl Cs Cs Cl Te Cl Cl Cl Cl Cl Cs O O Ca W O O O O Ca W O O O O Ca W O O O O Ca W O O O O Ca W O O O O Ca W O O O O Ca W O O O O Ca W O O O O Ca W O O O O Ca W O O O O Ca W O O O O Ca W O O O O Ca W O O O O Ca W O O", "substrate_atoms": 36, "positions_from_the_learned_potential_A": [[3.67, 0.0, 7.41], [3.66, 3.67, 7.06], [3.67, 3.67, 9.65], [1.88, 5.48, 9.71], [5.47, 1.85, 9.71], [1.87, 1.85, 9.71], [5.47, 5.49, 9.71], [3.68, 3.67, 12.2], [0.0, 3.67, 12.27], [3.67, 7.34, 12.34], [7.34, 7.34, 12.35], [0.0, 0.0, 14.91], [5.54, 1.8, 14.91], [1.8, 5.54, 14.91], [5.54, 5.54, 14.91], [1.8, 1.8, 14.91], [0.0, 0.0, 17.46], [3.67, 0.0, 17.51], [0.0, 3.67, 17.51], [3.67, 3.67, 17.55], [3.67, 3.67, 20.1], [1.87, 5.47, 20.1], [5.47, 1.87, 20.1], [1.87, 1.87, 20.1], [5.47, 5.47, 20.1], [3.68, 3.67, 22.65], [7.33, 3.67, 22.69], [3.67, 0.0, 22.76], [7.3, 0.0, 22.88], [7.33, 0.01, 25.39], [5.55, 1.82, 25.28], [1.8, 5.55, 25.21], [5.54, 5.55, 25.29], [1.8, 1.79, 25.21], [0.02, 0.02, 28.05], [0.11, 3.68, 27.54], [1.2, 3.77, 48.93], [4.1, 3.37, 48.94], [6.32, 3.56, 47.93], [6.32, 7.24, 47.95], [6.6, 1.44, 47.04], [6.05, 5.69, 47.05], [0.54, 3.92, 46.12], [4.77, 3.21, 46.12], [4.49, 5.4, 45.18], [0.82, 5.4, 45.16], [5.96, 1.41, 44.19], [6.7, 5.71, 44.18], [4.88, 3.85, 43.32], [0.44, 3.27, 43.31], [6.33, 7.24, 42.32], [6.33, 3.57, 42.32], [6.62, 5.02, 41.32], [6.04, 2.11, 41.32], [4.2, 3.95, 40.49], [1.12, 3.19, 40.49], [0.82, 5.4, 39.49], [4.49, 5.4, 39.49], [5.94, 5.1, 38.5], [6.72, 2.02, 38.49], [1.21, 3.85, 37.66], [4.11, 3.27, 37.66], [6.33, 3.57, 36.66], [6.33, 7.24, 36.66], [6.62, 1.35, 35.66], [6.04, 5.79, 35.66], [0.51, 3.93, 34.79], [4.81, 3.2, 34.8], [4.49, 5.43, 33.8], [0.82, 5.39, 33.81], [5.96, 1.47, 32.84], [6.68, 5.65, 32.83], [4.74, 3.85, 32.03], [0.55, 3.26, 31.97], [6.34, 7.25, 30.94], [6.3, 3.57, 31.15], [6.51, 4.97, 30.1], [6.07, 2.2, 30.08], [4.87, 0.1, 48.93], [0.43, 7.04, 48.94], [2.65, 7.23, 47.93], [2.65, 3.56, 47.95], [2.93, 5.11, 47.04], [2.38, 2.02, 47.05], [4.21, 0.25, 46.12], [1.1, 6.88, 46.12], [0.82, 1.73, 45.18], [4.49, 1.73, 45.16], [2.29, 5.08, 44.19], [3.03, 2.04, 44.18], [1.21, 0.18, 43.32], [4.11, 6.94, 43.31], [2.66, 3.57, 42.32], [2.66, 7.24, 42.32], [2.95, 1.35, 41.32], [2.37, 5.79, 41.32], [0.53, 0.28, 40.49], [4.79, 6.86, 40.49], [4.49, 1.73, 39.49], [0.82, 1.73, 39.49], [2.27, 1.43, 38.5], [3.04, 5.69, 38.49], [4.88, 0.18, 37.66], [0.44, 6.94, 37.66], [2.66, 7.24, 36.66], [2.66, 3.57, 36.66], [2.95, 5.02, 35.66], [2.37, 2.11, 35.66], [4.19, 0.27, 34.79], [1.13, 6.86, 34.78], [0.82, 1.71, 33.8], [4.49, 1.74, 33.82], [2.31, 5.11, 32.86], [3.0, 2.0, 32.87], [1.12, 0.14, 31.91], [4.2, 6.94, 31.87], [2.66, 3.53, 31.1], [2.65, 7.19, 30.98], [2.84, 1.32, 30.02], [2.44, 5.72, 30.02]], "relaxed_positions_A": [[3.67, 0.0, 7.41], [3.66, 3.67, 7.06], [3.67, 3.67, 9.65], [1.88, 5.48, 9.71], [5.47, 1.85, 9.71], [1.87, 1.85, 9.71], [5.47, 5.49, 9.71], [3.68, 3.67, 12.2], [0.0, 3.67, 12.27], [3.67, 7.34, 12.34], [7.34, 7.34, 12.35], [0.0, 0.0, 14.91], [5.54, 1.8, 14.91], [1.8, 5.54, 14.91], [5.54, 5.54, 14.91], [1.8, 1.8, 14.91], [0.0, 0.0, 17.46], [3.67, 0.0, 17.51], [0.0, 3.67, 17.51], [3.67, 3.67, 17.55], [3.67, 3.67, 20.1], [1.87, 5.47, 20.1], [5.47, 1.87, 20.1], [1.87, 1.87, 20.1], [5.47, 5.47, 20.1], [3.67, 3.67, 22.65], [7.34, 3.67, 22.7], [3.67, 0.0, 22.75], [7.32, 0.0, 22.87], [7.34, 0.01, 25.37], [5.55, 1.81, 25.26], [1.8, 5.55, 25.23], [5.54, 5.54, 25.28], [1.8, 1.8, 25.23], [0.01, 0.03, 28.07], [0.06, 3.68, 27.53], [1.2, 3.77, 48.89], [4.1, 3.37, 48.89], [6.32, 3.56, 47.89], [6.32, 7.24, 47.91], [6.6, 1.44, 47.0], [6.05, 5.69, 47.0], [0.54, 3.92, 46.08], [4.77, 3.21, 46.08], [4.49, 5.4, 45.14], [0.82, 5.4, 45.12], [5.96, 1.41, 44.15], [6.7, 5.71, 44.14], [4.88, 3.85, 43.27], [0.44, 3.27, 43.27], [6.33, 7.24, 42.28], [6.33, 3.57, 42.27], [6.62, 5.02, 41.28], [6.04, 2.11, 41.27], [4.2, 3.95, 40.45], [1.12, 3.18, 40.44], [0.82, 5.4, 39.45], [4.49, 5.4, 39.45], [5.95, 5.1, 38.45], [6.72, 2.02, 38.44], [1.21, 3.85, 37.62], [4.11, 3.27, 37.61], [6.33, 3.57, 36.62], [6.33, 7.24, 36.62], [6.62, 1.35, 35.62], [6.04, 5.79, 35.62], [0.53, 3.93, 34.77], [4.79, 3.2, 34.79], [4.49, 5.43, 33.79], [0.82, 5.39, 33.78], [5.98, 1.48, 32.8], [6.67, 5.62, 32.8], [4.74, 3.83, 32.04], [0.56, 3.27, 31.97], [6.34, 7.26, 30.91], [6.31, 3.58, 31.16], [6.49, 4.98, 30.1], [6.08, 2.22, 30.08], [4.87, 0.1, 48.89], [0.43, 7.04, 48.89], [2.65, 7.23, 47.89], [2.65, 3.56, 47.91], [2.93, 5.11, 47.0], [2.38, 2.02, 47.0], [4.21, 0.25, 46.08], [1.1, 6.88, 46.08], [0.82, 1.73, 45.14], [4.49, 1.73, 45.12], [2.29, 5.08, 44.15], [3.03, 2.04, 44.14], [1.21, 0.18, 43.27], [4.11, 6.94, 43.27], [2.66, 3.57, 42.28], [2.66, 7.24, 42.27], [2.95, 1.35, 41.28], [2.37, 5.79, 41.27], [0.53, 0.28, 40.45], [4.79, 6.86, 40.44], [4.49, 1.73, 39.45], [0.82, 1.73, 39.45], [2.27, 1.43, 38.45], [3.05, 5.69, 38.44], [4.88, 0.18, 37.62], [0.44, 6.94, 37.61], [2.66, 7.24, 36.62], [2.66, 3.57, 36.62], [2.95, 5.02, 35.62], [2.37, 2.11, 35.62], [4.2, 0.28, 34.76], [1.12, 6.86, 34.76], [0.83, 1.7, 33.78], [4.5, 1.75, 33.79], [2.32, 5.13, 32.83], [3.0, 1.98, 32.84], [1.11, 0.12, 31.91], [4.21, 6.95, 31.88], [2.67, 3.53, 31.08], [2.65, 7.19, 30.99], [2.84, 1.3, 30.01], [2.47, 5.72, 30.01]], "largest_force_eV_per_A": 0.06}, "notes_on_the_results": {"warnings": ["Cs₂TeCl₆'s bare levels, and so the dipole, are those of its partly filled plane, and may be far from a real surface's. So may the line-up, where the crystals hardly bond."]}, "run_times": ["structure search with the learned potential PET-MAD and D3 (120 atoms): 369 s on 16 vCPUs (AMD EPYC).", "r²SCAN+rVV10 potentials and edges of a bulk crystal in our DFT code, 2 runs (9 to 12 atoms): 7 to 8 s each on 16 vCPUs (AMD EPYC, Intel Xeon).", "HSE06 band edges of a bulk crystal in our DFT code, 2 runs (9 to 12 atoms): 10 to 14 s each on 16 vCPUs (AMD EPYC).", "r²SCAN+rVV10 relaxation of a slab in our DFT code, 3 runs (36 to 120 atoms): 23 to 114 s each on 16 vCPUs (AMD EPYC, Intel Xeon).", "r²SCAN+rVV10 single point of a slab in our DFT code, 3 runs (36 to 120 atoms): 20 to 100 s each on 16 vCPUs (AMD EPYC)."]}